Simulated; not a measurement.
{"material": "amorphous Si₆₈Mg₃₂ oxynitride with 18% N", "family": "silicate, aluminate and oxynitride glasses", "design": {"Al": 0, "Mg": 32, "Sr": 0, "La": 0, "Y": 0, "Sc": 0, "Ta": 0, "Ti": 0, "nitrogen": 18}, "nominal_atomic_percent": {"Si": 26.76, "Mg": 12.59, "O": 49.73, "N": 10.92}, "method": "One small cell of this glass, which a learned potential quenched from the melt. r²SCAN in the DFT code relaxed the atoms without spin, in a cell whose volume the potential had set, and HSE06 was run on the result. A gap lies between a cell's highest filled and lowest empty levels at Γ, so tail and defect states count. The formation energy is from the elements' crystals and O₂ and N₂ molecules, with no correction. The quench is many orders of magnitude faster than any real melt's, and the glass has no hydrogen or pores, so a deposited film may be denser or lighter. This composition may crystallise, unmix or lose nitrogen when it is really melted.", "check_against_measurements": "None of these values has been checked against measurements.", "atoms_in_the_cell": {"Mg": 10, "N": 8, "O": 40, "Si": 21}, "shows_crystalline_order": false, "formation_energy_ev_per_atom": -2.564, "r2scan_gap_ev": 3.343, "hse06_gap_ev": 4.247, "relaxation": {"converged": true, "steps": 6, "energy_change_ev": -0.12, "largest_force_left_ev_per_angstrom": 0.031}, "structure_from_the_learned_potential": {"cubic_cell_side_angstrom": 10.025, "positions_angstrom": {"Mg": [[3.93, 7.715, 7.792], [6.624, 9.129, 2.02], [7.613, 6.43, 9.985], [3.921, 9.838, 0.084], [8.76, 3.774, 8.463], [3.308, 3.669, 0.774], [6.503, 8.944, 7.962], [2.159, 6.3, 2.911], [6.296, 3.817, 0.817], [2.378, 4.577, 8.309]], "N": [[4.391, 0.192, 2.047], [1.512, 6.859, 4.836], [0.376, 4.04, 2.462], [2.585, 1.177, 6.653], [9.457, 8.268, 3.554], [0.792, 2.327, 4.695], [2.2, 8.429, 2.77], [4.928, 2.477, 7.095]], "O": [[4.74, 1.778, 4.212], [3.318, 1.597, 9.363], [8.315, 5.638, 3.02], [7.622, 0.59, 1.342], [7.647, 0.318, 8.151], [8.438, 3.303, 4.361], [6.795, 3.67, 8.886], [4.933, 7.744, 2.194], [7.931, 7.688, 1.411], [6.836, 8.812, 4.14], [7.876, 5.654, 6.177], [5.946, 3.906, 5.056], [3.453, 5.648, 1.599], [5.536, 8.077, 6.573], [4.574, 9.832, 8.179], [3.207, 3.503, 5.296], [9.068, 5.014, 10.003], [5.52, 5.218, 7.163], [0.278, 0.23, 7.707], [5.794, 6.437, 4.679], [2.594, 2.323, 2.529], [9.149, 1.981, 9.536], [4.168, 4.188, 9.098], [0.04, 1.513, 2.06], [0.097, 6.62, 7.207], [1.597, 4.455, 0.072], [4.284, 8.742, 4.437], [8.908, 2.297, 6.869], [0.981, 9.581, 5.151], [8.538, 0.667, 4.817], [2.741, 6.161, 7.313], [4.224, 7.674, 9.784], [1.256, 3.546, 7.141], [4.894, 2.896, 1.731], [2.09, 8.456, 7.131], [8.016, 3.177, 1.749], [8.456, 8.329, 6.072], [5.948, 5.764, 0.709], [7.718, 7.285, 8.287], [0.363, 6.473, 1.689]], "Si": [[8.978, 1.088, 8.082], [4.725, 2.882, 5.413], [8.696, 1.702, 1.149], [1.022, 2.489, 2.964], [5.38, 3.851, 8.088], [8.75, 4.077, 2.987], [4.601, 6.63, 0.986], [1.126, 8.337, 4.074], [1.934, 2.694, 5.974], [9.171, 2.118, 5.206], [0.364, 4.958, 0.94], [1.492, 9.904, 6.661], [5.599, 8.025, 4.986], [3.805, 8.842, 2.868], [8.41, 9.082, 4.635], [4.214, 1.761, 2.649], [3.87, 1.283, 7.86], [8.982, 7.06, 2.438], [8.551, 6.959, 6.95], [6.312, 5.328, 5.743], [1.572, 6.913, 6.5]]}}, "structure_relaxed_by_dft": {"cubic_cell_side_angstrom": 10.025, "positions_angstrom": {"Mg": [[3.906, 7.729, 7.799], [6.6, 9.145, 2.043], [7.632, 6.436, 9.986], [3.9, 9.858, 0.08], [8.773, 3.761, 8.484], [3.305, 3.605, 0.745], [6.478, 8.98, 7.944], [2.195, 6.276, 2.935], [6.29, 3.826, 0.817], [2.398, 4.579, 8.316]], "N": [[4.436, 0.182, 2.05], [1.541, 6.881, 4.847], [0.398, 4.028, 2.467], [2.582, 1.181, 6.669], [9.469, 8.259, 3.559], [0.79, 2.311, 4.707], [2.216, 8.426, 2.743], [4.909, 2.491, 7.107]], "O": [[4.744, 1.78, 4.219], [3.332, 1.634, 9.38], [8.322, 5.619, 2.987], [7.627, 0.571, 1.312], [7.599, 0.368, 8.181], [8.43, 3.278, 4.342], [6.804, 3.677, 8.888], [4.942, 7.738, 2.195], [7.928, 7.687, 1.426], [6.851, 8.81, 4.146], [7.836, 5.696, 6.162], [5.916, 3.931, 5.037], [3.472, 5.634, 1.6], [5.535, 8.07, 6.575], [4.552, 9.838, 8.19], [3.193, 3.502, 5.302], [9.081, 5.017, 10.002], [5.498, 5.216, 7.16], [0.233, 0.225, 7.637], [5.752, 6.447, 4.669], [2.598, 2.296, 2.534], [9.171, 1.965, 9.527], [4.192, 4.196, 9.118], [0.035, 1.484, 2.077], [0.07, 6.604, 7.213], [1.6, 4.424, 0.072], [4.28, 8.764, 4.439], [8.885, 2.308, 6.869], [1.009, 9.594, 5.125], [8.543, 0.659, 4.825], [2.722, 6.161, 7.325], [4.259, 7.668, 9.78], [1.26, 3.554, 7.155], [4.895, 2.884, 1.726], [2.065, 8.462, 7.14], [8.024, 3.162, 1.731], [8.454, 8.351, 6.09], [5.965, 5.765, 0.696], [7.702, 7.314, 8.293], [0.374, 6.469, 1.679]], "Si": [[8.961, 1.077, 8.073], [4.714, 2.886, 5.418], [8.708, 1.68, 1.147], [1.032, 2.467, 2.966], [5.387, 3.864, 8.098], [8.765, 4.064, 2.968], [4.614, 6.617, 0.989], [1.154, 8.341, 4.056], [1.931, 2.692, 5.992], [9.167, 2.112, 5.216], [0.38, 4.955, 0.933], [1.493, 9.906, 6.642], [5.594, 8.037, 4.988], [3.816, 8.834, 2.862], [8.424, 9.069, 4.642], [4.239, 1.749, 2.657], [3.858, 1.294, 7.874], [9.005, 7.064, 2.43], [8.534, 6.976, 6.958], [6.274, 5.352, 5.743], [1.558, 6.911, 6.51]]}}, "run_times": ["a learned potential's quench at 7 K/ps in LAMMPS, 4 melts to a run, 4 runs (399 to 404 atoms): 3,985 to 4,316 s each on 4 vCPUs (AMD EPYC).", "a learned potential's quench of 6 small cells in LAMMPS (79 atoms): 214 s on 4 vCPUs (AMD EPYC).", "r²SCAN relaxation, 6 runs (79 to 81 atoms): 22 to 37 s each on 16 vCPUs (AMD EPYC).", "r²SCAN single point, 6 runs (79 to 81 atoms): 5 to 11 s each on 16 vCPUs (AMD EPYC).", "HSE06 single point, 6 runs (79 to 81 atoms): 14 to 31 s each on 16 vCPUs (AMD EPYC, Intel Xeon)."]}